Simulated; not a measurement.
{"formula": "AgMg(SO4)2", "space_group": "P2_1/c", "property": "band gap", "method": {"name": "HSE06, without phonons or spin–orbit coupling", "program": "dft", "known_error": "We have no test on such magnets, and in our tests on 44 magnetic insulators of 3d metals HSE06 missed the measured gap by 0.7 eV on average."}, "notes": ["Coordinates of k are in the reciprocal axes of the conventional cell.", "The remaining notes are on the crystal's structure and ground state.", "r²SCAN can choose the wrong magnetic order, or give one to a crystal that really has none."], "structure": {"cell": {"a": 4.978, "b": 8.581, "c": 8.29, "beta": 122.02}, "sites": [["Ag", "2a", 0, 0, 0], ["Mg", "2d", 0.5, 0, 0.5], ["S", "4e", 0.1989, 0.1798, 0.7288], ["O", "4e", 0.1193, 0.6387, 0.927], ["O", "4e", 0.2154, 0.1447, 0.2542], ["O", "4e", 0.2778, 0.1168, 0.9145], ["O", "4e", 0.4399, 0.1298, 0.6895]], "relaxed_in": "r²SCAN", "starting_structure": "a guess, made by putting other elements into another crystal's structure, and relaxing or resizing it with learned potentials"}, "values": {"band_gap_eV": 2.22, "gap_type": "indirect", "valence_top_at": "zone-boundary point k = (0.5, 0, 0)", "conduction_bottom_at": "zone-boundary point k = (0.5, 0.5, −0.5)", "least_direct_gap_eV": 2.25, "least_direct_gap_at": "zone-boundary point k = (0.5, 0.5, −0.5)", "sizes_of_the_largest_moments_within_atomic_spheres_μB": {"Ag": 0.55}}, "ground_state": {"method": "r²SCAN", "program": "dft", "energy_above_hull_meV_per_atom": 0, "band_gap_eV": 0.85, "magnetic_order": "antiferromagnetic"}, "run_times": {"this_property": ["HSE06 single point with band energies (24 atoms, 24 k-points, bands at 9 k-points, spin-polarised): 68 s on 16 vCPUs (AMD EPYC)."]}}